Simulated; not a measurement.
{"reaction": "Al(N(CH3)2)3 + Al(CH3)3 → Al(N(CH3)2)2(CH3) + Al(N(CH3)2)(CH3)2", "what": "Exchange of ligands in the gas: N(CH3)2 on Al changes places with CH3 on the Al of Al(CH3)3.", "about": "One reaction of two uncharged molecules in the gas. The first is a precursor for atomic layer or chemical vapour deposition, a fragment of one or the product of its earlier exchanges, and the other a co-reactant, etchant, by-product or radical that it may meet. Such reactions run where doses overlap, and are only analogues of those on a surface. The reaction was listed by rule, so the same pair may react faster in another way, and its molecules may never have been made. Each is taken as a monomer, though some, such as BH3 and many of Al's, dimerise. Formulas show which atoms are joined, and no multiple bonds.", "method": {"program": "PySCF 2.15.1, in Gaussian basis sets with density fitting. Elements beyond Kr have scalar-relativistic core potentials, and lighter ones no relativity.", "search": "The learned potential OrbMol-v2 searched each molecule's shapes, conformers and spins. It sought the path from random guesses with the bonds half made, and by drawing the free molecules together, and followed each saddle down on both sides. Isomers of one complex are taken to interconvert freely.", "structures": "The lowest few forms of each molecule and the lowest path's saddles were relaxed in ωB97X-D3(BJ), in def2-TZVP with def2-SVP on C and H. So were that path's intermediates, and the reactants' complex and the deepest one where the potential binds them by over 34 kJ/mol, in one whole spin. That functional also gave the harmonic vibrations (by finite differences), the dipoles, the Mayer bond orders and the Hirshfeld charges, whose free atoms are spherical, spin-restricted Hartree–Fock ones.", "energies": "Single points on those structures in def2-TZVPD, with no counterpoise correction. ωB97M-V is the main method, and each molecule has the spin that is lowest in it. Open shells are unrestricted, and so is a singlet saddle, pair's complex or molecule with a partly filled d shell, where ωB97X-D3(BJ) finds that lower. Those states were tested for stability only in that functional, from which the others start. The d⁰ molecules of Cr, Ru and Os were tested too, unless a doubt says otherwise, but are taken as open shells only where all four functionals prefer that by 8 kJ/mol or more, since exact exchange favours it. Other singlet molecules are restricted and untested. r²SCAN has no exact exchange, and usually puts barriers too low. Spin–orbit coupling is left out, but for the levels of free O, OH and halogen atoms, which are from separate first-order PBE0 runs in our DFT code.", "thermal_terms": "Ideal gases at 1 bar, of rigid rotors with unscaled harmonic vibrations, each in one conformer. The entropy of modes under about 100 cm⁻¹ is damped by Grimme's formula. All the methods share these terms.", "rates": "Transition-state theory from the free reactants over each saddle, with Eckart's tunnelling. That is in series with their meeting, as hard spheres 5 Å across, and with the products' parting, by detailed balance with such a meeting (or for a single product, with its falling apart at kT/h). They're forward rates, in the limit of high pressure, with any complex in a steady state. An error of 10 kJ/mol changes one eightfold at 300 °C. The shared entropies' error can be tenfold too, and isn't in the spread."}, "known_errors": ["Against measurements on small molecules, ωB97M-V missed three of our five marks. Its reaction enthalpies are off by 7 kJ/mol on average (8%) in 27 cases with no transition metal, which passed, and by 20 (24%) in 14 with one, which missed. Its 16 rates of abstraction are off threefold on average, which passed. Its 12 other rates are off twentyfold, and their changes between like cases by 106%, which missed. The worst are its only two of transition metals: Ti(NMe2)4 with NH3 is ten million times too slow, for no known reason, and Fe(CO)4 with H2, which changes spin, 20,000 times too fast. Its 20 activation energies are off by 7 kJ/mol (42%), which missed. In that order CCSD(T), which lacks that Ti case, is off by 6%, 16%, elevenfold, eightfold and 21%. Four more cases have no calculated rate. Nearly all the rates are of silanes and germanes, and none is of Mo, W, Ru, Rh or Ir, nor of an exchange between centres, a silylation, an addition to an oxo or a transfer of O.", "In 47 random cases with a rate, most of them small, a separate search from other random starts gave one over ten times higher in 1 (2%), by 300,000 times, and over ten times lower in 2.", "DFT refines only the potential's lowest saddle for a stage, unless that fails. "], "molecules": {"Al(N(CH3)2)3": {"spin": "singlet", "reacting_bonds": ["Al–N 1.78 Å, order 1.11"], "charges_e": ["Al +0.58"], "dipole_D": 0.0, "symmetry_number": 6}, "Al(CH3)3": {"spin": "singlet", "reacting_bonds": ["Al–C 1.96 Å, order 1.05"], "dipole_D": 0.01, "symmetry_number": 6}, "Al(N(CH3)2)2(CH3)": {"spin": "singlet", "reacting_bonds": ["Al–C 1.95 Å, order 1.10"], "charges_e": ["Al +0.57"], "dipole_D": 0.17, "symmetry_number": 2}, "Al(N(CH3)2)(CH3)2": {"spin": "singlet", "reacting_bonds": ["Al–N 1.78 Å, order 1.14"], "charges_e": ["Al +0.57"], "dipole_D": 0.17, "symmetry_number": 2}}, "reaction_enthalpy_at_298_K_kJ_mol": {"ωB97M-V": -18.4, "PW6B95-D3(BJ)": -17.6, "PBE0-D3(BJ)": -18.5, "r²SCAN-D4": -19.1, "range": "1.5 kJ/mol, 8% of their mean size", "signs": "agree"}, "of_which_zero_point_kJ_mol": 2.8, "reaction_entropy_at_298_K_J_mol_K": 12.1, "ωB97M-V_reaction_free_energy_at_1_bar_kJ_mol": {"100 °C": -23.2, "200 °C": -24.7, "300 °C": -26.3, "400 °C": -27.9}, "paths": [{"whole_spin": "singlet", "tries": 88, "path": "The lowest found. A lower one may exist.", "stages": [{"no_barrier": "On the potential the free reactants can fall together into an intermediate with both the old and the new bonds with no barrier. ωB97X-D3(BJ) single points at 27 places on that approach, from +5 to -176 kJ/mol over those molecules in their lowest spins, show none over 4 kJ/mol, though one between two of them wouldn't show, and that functional and basis tend to bind more than ωB97M-V does."}, {"no_barrier": "On the potential the free products can fall together into an intermediate with both the old and the new bonds with no barrier. ωB97X-D3(BJ) single points at 23 places on that approach, from +5 to -165 kJ/mol over those molecules in their lowest spins, show none over 4 kJ/mol, though one between two of them wouldn't show, and that functional and basis tend to bind more than ωB97M-V does."}], "lowest_complexes_found": [{"what": "the products' complex", "enthalpy_over_the_free_reactants_at_298_K_kJ_mol": {"ωB97M-V": -244.6, "PW6B95-D3(BJ)": -240.7, "PBE0-D3(BJ)": -242.9, "r²SCAN-D4": -240.8, "range": "3.9 kJ/mol, 2% of their mean size", "signs": "agree"}, "entropy_at_298_K_J_mol_K": -216.4, "parting": ["Al–N 1.97 Å, order 0.64", "Al–C 3.87 Å, order 0.00"], "forming": ["Al–C 1.96 Å, order 1.22", "Al–N 1.96 Å, order 0.61"], "other_bonds_between_the_two": ["N–Al 1.96 Å, order 0.61"], "charge_on_the_first_reactants_atoms_e": 0.19}, {"what": "an intermediate with both the old and the new bonds", "enthalpy_over_the_free_reactants_at_298_K_kJ_mol": {"ωB97M-V": -148.5, "PW6B95-D3(BJ)": -148.7, "PBE0-D3(BJ)": -151.9, "r²SCAN-D4": -150.2, "range": "3.4 kJ/mol, 2% of their mean size", "signs": "agree"}, "entropy_at_298_K_J_mol_K": -199.0, "parting": ["Al–N 1.95 Å, order 0.64", "Al–C 2.15 Å, order 0.55"], "forming": ["Al–C 2.11 Å, order 0.72", "Al–N 1.94 Å, order 0.62"], "charge_on_the_first_reactants_atoms_e": 0.01}]}], "rates": {"no_saddle": "The methods enter only by the reaction's free energy, so their agreement says nothing of the rate's error.", "°C": [100, 200, 300, 400], "log10_rate_constant_cm3_per_molecule_and_s": {"hard spheres": [-9.5, -9.5, -9.4, -9.4]}, "ωB97M-V_log10_chance_per_collision": [0.0, 0.0, 0.0, 0.0], "ωB97M-V_limited_at_300_°C_by": "the reactants' meeting, so this is only a ceiling, and the need to line up can make the real rate far lower"}, "doubts": ["Some of these results are doubtful; see the notes after them."], "notes_on_the_results": {"doubts": ["At 100 °C and 1 bar a complex's free energy in ωB97M-V is 142 kJ/mol under both the free reactants' and the products'. So once collisions have cooled it the pair can be held there, and the products may come far more slowly than this rate, which counts only free reactants."]}, "run_times": ["search over shapes, conformers and spins, with the learned potential OrbMol-v2 (28 atoms): 123 s on 16 vCPUs (AMD EPYC).", "ωB97X-D3(BJ) relaxations and vibrations, and single points in four functionals, in PySCF (28 atoms): 1,302 s on 16 vCPUs (AMD EPYC).", "search over shapes, conformers and spins, with the learned potential OrbMol-v2, 3 runs (13 to 23 atoms): 26 to 64 s each on 4 vCPUs (AMD EPYC, Intel Xeon).", "ωB97X-D3(BJ) relaxations and vibrations, and single points in four functionals, in PySCF (13 atoms): 320 s on 4 vCPUs (AMD EPYC).", "ωB97X-D3(BJ) relaxations and vibrations, and single points in four functionals, in PySCF, 2 runs (18 to 23 atoms): 494 to 1,244 s each on 8 vCPUs (Intel Xeon).", "search for a reaction's path, with the learned potential OrbMol-v2 (41 atoms): 2,007 s on 16 vCPUs (AMD EPYC).", "ωB97X-D3(BJ) single points along a path, in PySCF, 2 runs (41 atoms): 1,045 to 1,118 s each on 16 vCPUs (AMD EPYC).", "ωB97X-D3(BJ) relaxation of a complex, its vibrations, and single points in four functionals, in PySCF, 2 runs (41 atoms): 7,349 to 7,694 s each on 16 vCPUs (AMD EPYC)."]}